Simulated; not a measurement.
{"material": "Pm-3m MgAg(100) on Pnma LaYO₃(100)", "family": "metals on semiconductors and insulators", "design": {"substrate": "LaYO3", "film": "MgAg", "fit": 1}, "method": "One abrupt interface between two stoichiometric slabs in vacuum, at 0 K, with the film strained to the substrate. Indices are on the axes of each space group's standard setting. Each crystal was relaxed beforehand in r²SCAN+rVV10 in VASP. The learned potential PET-MAD ranked its faces and endings, and with D3 chose the arrangement, and but for magnetic metals and some other magnets set the film's thinning and inner displacements and each slab's far face, which DFT holds as they are. r²SCAN+rVV10 in our DFT code (PAW, 480 eV, dipole correction) relaxed up to 6 Å on each side of the interface, and the same atoms of each slab alone, for up to three pairs of endings. The values are those of the pair with the highest work of separation less the cost of its two cuts, which is the potential's less what the bare slabs gain in DFT. Band edges are those of the unstrained bulk crystals in HSE06, plus any spin–orbit shift from r²SCAN in VASP, lined up by the atoms' potentials in each slab's middle, and followed to the interface along any field there.", "check_against_measurements": {"summary": "The barriers were compared with published measurements on 249 pairs, whatever face was measured and with a pair's two barriers related by its measured gap, and were 0.45 eV off for electrons and 0.53 for holes (root mean square), with the largest misses on wide gaps. Their differences between two substrates under one metal beat predicting none, though for electrons only narrowly without the gaps of over 5 eV, but those between two metals on one substrate didn't: they were 0.44 eV off against 0.38, though 70% of those measured at 0.2 eV or more had the right sign. The works were compared with those of 62 pairs, mostly from liquid drops on ceramics or glass and then raised by 28% (the median by which the solid metals' calculated surface energies exceed their liquids' measured surface tensions), and were 0.76 J/m² too high on average, most of all on nitrides, SiC and diamond, and their differences were worse than predicting none (1.04 against 0.54 J/m²). The dipole is unchecked. Where two metals' barriers were calculated to differ by 0.65 eV or more, the measured difference was typically a third of that, so a ranking of metals is the calculation's, and may not hold in real contacts. The 25 electron barriers that were calculated at 0.6 eV or less, with 1.5 eV or more for holes, were 0.5 eV too low on average. About a fifth of the library was added after this comparison: most of its magnets, ordered alloys and semimetals, every crystal of over 24 atoms, and those with Pr, Nd or a noble gas. Eleven electron barriers with those metals, seven of them Cr's, were then 0.77 eV off, or 0.43 without Cr on BN, which was 2.2 eV too low. Three more were stopped unfinished.", "properties": {"electron barrier": {"bar": "missed, with an error in a change of substrate of 0.63 eV, against a bar of 0.40 and 1.31 for predicting no change", "least_change_taken_as_resolved": "0.65 eV"}, "hole barrier": {"bar": "missed, with an error in a change of substrate of 0.80 eV, against a bar of 0.40 and 1.71 for predicting no change", "least_change_taken_as_resolved": "0.8 eV"}}, "failed": {"a barrier's change between two metals on one substrate": "an error of 0.44 eV, against a bar of 0.40 and 0.38 for predicting no change", "work of separation": "an error in a change of 1.04 J/m², against a bar of 0.45 and 0.54 for predicting no change"}}, "warnings": ["Nothing tests how far the two crystals would react in time, or whether this interface could be grown. Other faces, endings or oxygen contents can give very different values."], "caution": "Some of these results are doubtful; see the notes after them.", "substrate": {"formula": "LaYO3", "space_group": "Pnma", "lattice_lengths_A": [6.075, 8.487, 5.868], "face": "(100)", "cells_in_the_ending": 1, "outer_planes_before_relaxing": "O₂, LaO at 0.8 Å, Y₂ at 1.2 Å, LaO at 1.5 Å", "on_the_relaxed_bare_face": "each element's outermost atom lies at a depth of 0.0 Å for O, 0.6 Å for La and 0.8 Å for Y", "hse06_gap_eV": 6.36, "r2scan_rvv10_gap_without_spin_orbit_coupling_eV": 4.99, "spin_orbit_coupling_included": true, "bare_ionisation_energy_eV": 6.52, "bare_electron_affinity_eV": 0.17}, "film": {"formula": "MgAg", "space_group": "Pm-3m", "lattice_lengths_A": [3.286, 3.286, 3.286], "face": "(100)", "cells_in_the_ending": 1, "outer_planes_before_relaxing": "Mg, Ag at 1.6 Å", "on_the_relaxed_bare_face": "each element's outermost atom lies at a depth of 0.0 Å for Mg and 1.5 Å for Ag", "note": "The lattice lengths are the unstrained crystal's, and the bare levels the strained film's.", "bare_work_function_eV": 3.48}, "fit": "9 cells of MgAg(100) on 2 of LaYO₃(100), with [01-3] along [01-1], in 99.6 Å² and 192 atoms; the film is strained by +4.8% and −2.2% in the plane and −1.7% along its normal", "values": {"electron_barrier_eV": 1.92, "hole_barrier_eV": 4.43, "work_of_separation_J_per_m2": 1.34, "shortest_distance_across_A": 1.97, "interface_dipole_eV": 1.39}, "standard_errors": {}, "definitions": {"electron_barrier_eV": "The substrate's conduction edge less the Fermi level.", "hole_barrier_eV": "The Fermi level less the substrate's valence edge.", "work_of_separation_J_per_m2": "The energy to part the interface into two relaxed slabs, with the film still strained.", "shortest_distance_across_A": "The shortest distance between an atom of the substrate and one of the film.", "interface_dipole_eV": "How far joining raises the film's levels against the substrate's, from where a common vacuum level puts them."}, "search": ["the learned potential PET-MAD, with D3's dispersion, relaxed 32 placings of 2 pairs of endings, and has a work of separation of 1.57 J/m² for this one", "LaYO₃ ends, before relaxing and in one cell of its face, in O₂, LaO at 0.8 Å, Y₂ at 1.2 Å, LaO at 1.5 Å", "MgAg ends, before relaxing and in one cell of its face, in Mg, Ag at 1.6 Å"], "other_endings": ["in the same DFT with MgAg ending in Ag, Mg at 1.6 Å, which ranks 0.29 J/m² behind: electron barrier 2.98 eV, hole barrier 3.37 eV, dipole +1.09 eV and work of separation 1.07 J/m², with a bare work function of 4.24 eV for MgAg and Ag–O nearest across (its joined cell's furthest atom, of O, moved 0.73 Å)"], "bonding": "shortest distance across 1.97 Å (Mg–O, the film's atom first); contacts within 1.17 times their covalent radii and 0.7 Å of both atoms' shortest: Mg–O 6.0 per nm² at 1.97–2.12 Å, Mg–La 3.0 per nm² at 3.39–3.93 Å, Mg–Y 4.0 per nm² at 3.44–3.69 Å", "structure": {"cell_A": [[5.868, 8.487, 0.0], [-5.868, 8.487, 0.0], [0.0, 0.0, 43.2]], "symbols": "O O O La Y Y La O O O O O O La Y Y La O O O O O O La Y Y La O O O O O O La Y Y La O O O O O O La Y Y La O O O O O O La Y Y La O O O O O O La Y Y La O O O O O O La Y Y La O O O O O O La Y Y La O O O O O O La Y Y La O O O O O O La Y Y La O O O O O O La Y Y La O O O Ag Mg Ag Mg Ag Mg Ag Mg Ag Mg Ag Mg Ag Mg Ag Mg Ag Mg Ag Mg Ag Mg Ag Mg Ag Mg Ag Mg Ag Mg Ag Mg Ag Mg Ag Mg Ag Mg Ag Mg Ag Mg Ag Mg Ag Mg Ag Mg Ag Mg Ag Mg Ag Mg Ag Mg Ag Mg Ag Mg Ag Mg Ag Mg Ag Mg Ag Mg Ag Mg Ag Mg", "substrate_atoms": 120, "positions_from_the_learned_potential_A": [[-0.75, 12.59, 6.67], [-0.75, 8.62, 6.67], [-3.59, 10.61, 7.13], [-0.05, 6.36, 7.32], [-2.77, 8.58, 7.53], [-2.77, 12.63, 7.53], [0.06, 10.61, 7.62], [3.57, 6.36, 7.74], [1.27, 4.88, 8.69], [1.27, 7.86, 8.69], [-1.86, 12.18, 9.4], [-1.86, 9.03, 9.4], [0.77, 2.12, 10.08], [2.8, 6.37, 10.16], [-5.84, 8.5, 10.48], [0.03, 4.23, 10.48], [-2.85, 10.61, 10.84], [-0.72, 14.85, 10.78], [1.81, 4.83, 11.69], [1.81, 7.9, 11.69], [-1.13, 12.14, 12.37], [-1.13, 9.07, 12.37], [-3.7, 10.61, 13.18], [0.09, 6.37, 13.24], [-2.93, 8.49, 13.55], [2.93, 4.24, 13.55], [-0.09, 10.61, 13.85], [3.7, 6.37, 13.91], [1.13, 4.83, 14.72], [1.13, 7.9, 14.72], [-1.81, 12.14, 15.4], [-1.81, 9.07, 15.4], [0.76, 2.12, 16.22], [2.84, 6.37, 16.28], [0.0, 0.0, 16.58], [0.0, 4.24, 16.58], [-2.84, 10.61, 16.89], [-0.76, 14.85, 16.95], [1.81, 4.83, 17.76], [1.81, 7.9, 17.76], [-1.13, 12.14, 18.44], [-1.13, 9.07, 18.44], [-3.66, 10.62, 19.37], [0.1, 6.39, 19.27], [-2.92, 8.48, 19.61], [-2.91, 12.76, 19.59], [-0.12, 10.6, 19.93], [3.73, 6.38, 20.01], [1.15, 4.92, 20.81], [1.11, 7.87, 20.82], [-1.65, 12.18, 21.41], [-1.69, 9.13, 21.38], [0.7, 2.19, 22.27], [3.02, 6.46, 22.33], [-5.75, 8.55, 22.72], [0.12, 4.35, 22.6], [-2.91, 10.66, 22.72], [-0.48, 14.9, 23.27], [2.26, 4.54, 23.49], [1.92, 8.05, 23.58], [-0.75, 4.11, 6.67], [5.12, 8.62, 6.67], [2.28, 10.61, 7.13], [-0.05, 14.85, 7.32], [3.1, 8.58, 7.53], [-2.77, 4.14, 7.53], [0.06, 2.12, 7.62], [-2.29, 6.36, 7.74], [1.27, 13.36, 8.69], [-4.6, 7.86, 8.69], [-1.86, 3.69, 9.4], [4.01, 9.03, 9.4], [0.77, 10.61, 10.08], [-3.07, 6.37, 10.16], [0.03, 8.5, 10.48], [0.03, 12.72, 10.48], [3.02, 10.61, 10.84], [-0.72, 6.37, 10.78], [1.81, 13.32, 11.69], [-4.06, 7.9, 11.69], [-1.13, 3.66, 12.37], [4.74, 9.07, 12.37], [2.17, 10.61, 13.18], [0.09, 14.85, 13.24], [2.93, 8.49, 13.55], [-2.93, 4.24, 13.55], [-0.09, 2.12, 13.85], [-2.17, 6.37, 13.91], [1.13, 13.32, 14.72], [-4.74, 7.9, 14.72], [-1.81, 3.66, 15.4], [4.06, 9.07, 15.4], [0.76, 10.61, 16.22], [-3.03, 6.37, 16.28], [0.0, 8.49, 16.58], [0.0, 12.73, 16.58], [3.03, 10.61, 16.89], [-0.76, 6.37, 16.95], [1.81, 13.32, 17.76], [-4.06, 7.9, 17.76], [-1.13, 3.66, 18.44], [4.74, 9.07, 18.44], [2.24, 10.61, 19.41], [0.12, 14.86, 19.29], [2.94, 8.47, 19.59], [-2.91, 4.25, 19.62], [-0.11, 2.12, 19.9], [-2.16, 6.37, 20.08], [1.16, 13.35, 20.88], [-4.75, 7.9, 20.83], [-1.68, 3.62, 21.45], [4.12, 8.95, 21.52], [0.64, 10.54, 22.3], [-3.12, 6.3, 22.35], [-0.05, 8.36, 22.64], [0.05, 12.72, 22.72], [2.88, 10.57, 22.73], [-0.9, 6.26, 23.29], [2.11, 12.78, 23.55], [-3.65, 8.34, 23.46], [0.29, 0.54, 36.53], [3.88, 9.49, 35.04], [0.29, 0.54, 33.4], [3.88, 9.49, 31.81], [0.29, 0.53, 30.2], [3.9, 9.49, 28.64], [-5.45, 8.79, 27.0], [4.0, 9.46, 25.71], [-2.97, 10.91, 36.53], [0.62, 2.89, 35.04], [-2.97, 10.91, 33.4], [0.62, 2.89, 31.81], [-2.97, 10.91, 30.2], [0.6, 2.86, 28.61], [-3.05, 10.81, 26.91], [0.39, 2.76, 25.6], [-0.36, 12.79, 36.53], [3.22, 4.78, 35.04], [-0.36, 12.8, 33.4], [3.23, 4.78, 31.81], [-0.36, 12.79, 30.2], [3.21, 4.69, 28.6], [-0.45, 12.82, 26.85], [2.94, 4.6, 25.34], [-3.62, 6.19, 36.53], [-0.04, 15.15, 35.04], [-3.62, 6.19, 33.4], [-0.03, 15.15, 31.81], [-3.62, 6.19, 30.2], [-0.01, 15.08, 28.62], [-3.59, 6.27, 26.94], [-0.23, 15.04, 25.29], [-1.01, 8.08, 36.53], [-3.3, 8.55, 35.04], [-1.01, 8.08, 33.4], [-3.29, 8.55, 31.81], [-1.01, 8.08, 30.2], [-3.23, 8.54, 28.62], [-0.92, 8.09, 26.89], [-3.25, 8.47, 25.35], [1.59, 9.97, 36.53], [-0.69, 10.44, 35.04], [1.59, 9.97, 33.4], [-0.69, 10.44, 31.81], [1.6, 9.96, 30.2], [-0.7, 10.46, 28.6], [1.62, 10.11, 26.99], [-0.69, 10.47, 25.48], [-1.67, 3.36, 36.53], [1.92, 12.32, 35.04], [-1.67, 3.36, 33.4], [1.92, 12.32, 31.81], [-1.66, 3.36, 30.2], [1.87, 12.38, 28.62], [-1.74, 3.56, 27.06], [1.97, 12.5, 25.46], [0.94, 5.25, 36.53], [-1.34, 5.72, 35.04], [0.94, 5.25, 33.4], [-1.34, 5.72, 31.81], [0.94, 5.25, 30.2], [-1.35, 5.8, 28.62], [0.9, 5.32, 27.04], [-1.16, 5.87, 25.3], [3.55, 7.14, 36.53], [1.27, 7.61, 35.04], [3.55, 7.14, 33.4], [1.27, 7.61, 31.81], [3.55, 7.14, 30.2], [1.29, 7.65, 28.6], [3.58, 6.95, 27.05], [1.52, 7.74, 25.47]], "relaxed_positions_A": [[-0.75, 12.59, 6.67], [-0.75, 8.62, 6.67], [-3.59, 10.61, 7.13], [-0.05, 6.36, 7.32], [-2.77, 8.58, 7.53], [-2.77, 12.63, 7.53], [0.06, 10.61, 7.62], [3.57, 6.36, 7.74], [1.27, 4.88, 8.69], [1.27, 7.86, 8.69], [-1.86, 12.18, 9.4], [-1.86, 9.03, 9.4], [0.77, 2.12, 10.08], [2.8, 6.37, 10.16], [-5.84, 8.5, 10.48], [0.03, 4.23, 10.48], [-2.85, 10.61, 10.84], [-0.72, 14.85, 10.78], [1.81, 4.83, 11.69], [1.81, 7.9, 11.69], [-1.13, 12.14, 12.37], [-1.13, 9.07, 12.37], [-3.7, 10.61, 13.18], [0.09, 6.37, 13.24], [-2.93, 8.49, 13.55], [2.93, 4.24, 13.55], [-0.09, 10.61, 13.85], [3.7, 6.37, 13.91], [1.13, 4.83, 14.72], [1.13, 7.9, 14.72], [-1.81, 12.14, 15.4], [-1.81, 9.07, 15.4], [0.76, 2.12, 16.22], [2.84, 6.37, 16.28], [0.0, 0.0, 16.58], [0.0, 4.24, 16.58], [-2.84, 10.61, 16.89], [-0.76, 14.85, 16.95], [1.81, 4.83, 17.76], [1.81, 7.9, 17.76], [-1.13, 12.14, 18.44], [-1.13, 9.07, 18.44], [-3.66, 10.62, 19.31], [0.09, 6.37, 19.3], [-2.92, 8.48, 19.64], [-2.91, 12.75, 19.62], [-0.11, 10.6, 19.94], [3.72, 6.38, 20.0], [1.11, 4.84, 20.77], [1.09, 7.91, 20.79], [-1.64, 12.19, 21.4], [-1.69, 9.14, 21.37], [0.74, 2.18, 22.23], [3.08, 6.47, 22.4], [-5.72, 8.57, 22.74], [0.13, 4.32, 22.65], [-2.9, 10.67, 22.75], [-0.4, 14.89, 23.23], [2.27, 4.57, 23.49], [1.89, 8.04, 23.57], [-0.75, 4.11, 6.67], [5.12, 8.62, 6.67], [2.28, 10.61, 7.13], [-0.05, 14.85, 7.32], [3.1, 8.58, 7.53], [-2.77, 4.14, 7.53], [0.06, 2.12, 7.62], [-2.29, 6.36, 7.74], [1.27, 13.36, 8.69], [-4.6, 7.86, 8.69], [-1.86, 3.69, 9.4], [4.01, 9.03, 9.4], [0.77, 10.61, 10.08], [-3.07, 6.37, 10.16], [0.03, 8.5, 10.48], [0.03, 12.72, 10.48], [3.02, 10.61, 10.84], [-0.72, 6.37, 10.78], [1.81, 13.32, 11.69], [-4.06, 7.9, 11.69], [-1.13, 3.66, 12.37], [4.74, 9.07, 12.37], [2.17, 10.61, 13.18], [0.09, 14.85, 13.24], [2.93, 8.49, 13.55], [-2.93, 4.24, 13.55], [-0.09, 2.12, 13.85], [-2.17, 6.37, 13.91], [1.13, 13.32, 14.72], [-4.74, 7.9, 14.72], [-1.81, 3.66, 15.4], [4.06, 9.07, 15.4], [0.76, 10.61, 16.22], [-3.03, 6.37, 16.28], [0.0, 8.49, 16.58], [0.0, 12.73, 16.58], [3.03, 10.61, 16.89], [-0.76, 6.37, 16.95], [1.81, 13.32, 17.76], [-4.06, 7.9, 17.76], [-1.13, 3.66, 18.44], [4.74, 9.07, 18.44], [2.24, 10.6, 19.33], [0.12, 14.85, 19.32], [2.94, 8.48, 19.62], [-2.9, 4.24, 19.65], [-0.1, 2.13, 19.93], [-2.16, 6.36, 20.08], [1.15, 13.32, 20.85], [-4.77, 7.93, 20.8], [-1.67, 3.61, 21.45], [4.13, 8.94, 21.54], [0.67, 10.54, 22.25], [-3.12, 6.29, 22.4], [-0.04, 8.36, 22.65], [0.07, 12.69, 22.73], [2.88, 10.55, 22.8], [-0.9, 6.25, 23.26], [2.11, 12.78, 23.54], [-3.64, 8.35, 23.47], [0.31, 0.55, 36.68], [3.9, 9.5, 35.19], [0.31, 0.55, 33.55], [3.9, 9.5, 31.96], [0.31, 0.55, 30.35], [3.93, 9.49, 28.72], [-5.4, 8.81, 27.11], [4.09, 9.43, 25.76], [-2.95, 10.92, 36.68], [0.64, 2.9, 35.19], [-2.95, 10.92, 33.55], [0.64, 2.9, 31.96], [-2.94, 10.92, 30.35], [0.62, 2.88, 28.72], [-3.01, 10.82, 27.01], [0.45, 2.79, 25.71], [-0.34, 12.8, 36.68], [3.25, 4.79, 35.19], [-0.34, 12.81, 33.55], [3.25, 4.79, 31.96], [-0.34, 12.8, 30.35], [3.23, 4.7, 28.69], [-0.44, 12.85, 26.92], [2.95, 4.6, 25.39], [-3.6, 6.2, 36.68], [-0.01, 15.16, 35.19], [-3.6, 6.2, 33.55], [-0.01, 15.16, 31.96], [-3.6, 6.2, 30.35], [-0.01, 15.09, 28.71], [-3.58, 6.27, 26.98], [-0.21, 15.05, 25.31], [-0.99, 8.09, 36.68], [-3.27, 8.56, 35.19], [-0.99, 8.09, 33.55], [-3.27, 8.56, 31.96], [-0.99, 8.09, 30.35], [-3.19, 8.54, 28.73], [-0.9, 8.09, 26.97], [-3.22, 8.5, 25.39], [1.62, 9.98, 36.68], [-0.67, 10.45, 35.19], [1.62, 9.98, 33.55], [-0.66, 10.45, 31.96], [1.62, 9.98, 30.35], [-0.66, 10.46, 28.68], [1.69, 10.13, 27.03], [-0.65, 10.47, 25.55], [-1.64, 3.37, 36.68], [1.94, 12.33, 35.19], [-1.64, 3.38, 33.55], [1.94, 12.33, 31.96], [-1.64, 3.37, 30.35], [1.88, 12.39, 28.71], [-1.74, 3.55, 27.11], [1.96, 12.51, 25.5], [0.96, 5.26, 36.68], [-1.32, 5.73, 35.19], [0.96, 5.26, 33.55], [-1.32, 5.73, 31.96], [0.97, 5.26, 30.35], [-1.34, 5.8, 28.72], [0.91, 5.34, 27.1], [-1.15, 5.9, 25.33], [3.57, 7.15, 36.68], [1.29, 7.62, 35.19], [3.57, 7.15, 33.55], [1.29, 7.62, 31.96], [3.57, 7.15, 30.35], [1.31, 7.68, 28.69], [3.59, 6.95, 27.08], [1.53, 7.8, 25.5]], "largest_force_eV_per_A": 0.071}, "notes_on_the_results": {"known_limit": "Against measurements of liquid metals on crystals with a gap, this method's works of separation did worse than predicting no change. They are those of ideal, clean faces, and can be many times the measured ones, above all on diamond, SiC and nitrides. "}, "run_times": ["structure search with the learned potential PET-MAD and D3 (192 atoms): 232 s on 16 vCPUs (Intel Xeon).", "r²SCAN+rVV10 potentials and edges of a bulk crystal in our DFT code (20 atoms): 8 s on 16 vCPUs (AMD EPYC).", "HSE06 band edges of a bulk crystal in our DFT code (20 atoms): 29 s on 60 vCPUs (AMD EPYC).", "r²SCAN+rVV10 relaxation of a slab in our DFT code, 5 runs (72 to 192 atoms): 125 to 892 s each on 16 vCPUs (Intel Xeon).", "r²SCAN+rVV10 single point of a slab in our DFT code, 2 runs (192 atoms): 379 to 568 s each on 60 vCPUs (AMD EPYC, Intel Xeon).", "r²SCAN+rVV10 single point of a slab in our DFT code, 3 runs (72 to 120 atoms): 68 to 381 s each on 16 vCPUs (Intel Xeon)."]}